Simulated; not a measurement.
{"formula": "Mg2TaN3", "space_group": "C2/c", "property": "elastic stiffness", "method": {"name": "r²SCAN, from the stresses under strains of about 1% with the atoms relaxed, at 0 K", "program": "dft", "known_error": "In our tests of r²SCAN on semiconductors and insulators without moments, the bulk modulus was typically 6% from the measured one (167 crystals), and the shear modulus 4%, mostly too high (57)."}, "notes": ["The constants are the independent ones, in Voigt's notation, with x along a and y in the plane of a and b.", "The first three moduli are a polycrystal's, as Hill's means of Reuss's and Voigt's bounds, and they give the sound speeds and the Debye temperature. The hydrostatic bulk modulus is a single crystal's, in the limit of zero pressure. The minimum conductivity is Cahill's estimate of what vibrations alone would carry in the same solid fully disordered, at high temperature, and isn't the crystal's.", "An elastically stable crystal can still have unstable vibrations.", "The values leave out spin–orbit coupling.", "The remaining notes are on the crystal's structure and ground state.", "The gap in r²SCAN is typically 20 to 30% too narrow, by our tests."], "values": {"bulk_modulus_GPa": 159, "shear_modulus_GPa": 79.2, "young_modulus_GPa": 204, "poisson_ratio": 0.29, "elastically_stable": true, "elastic_constants_GPa": {"C11": 295, "C12": 101, "C13": 80.9, "C22": 208, "C23": 138, "C33": 297, "C44": 63.2, "C55": 115, "C66": 115, "C15": 11.0, "C25": 12.7, "C35": -62.5, "C46": -33.8}, "density_g_per_cm3": 6.14, "hydrostatic_bulk_modulus_GPa": 157, "bulk_modulus_bounds_GPa": [157, 160], "shear_modulus_bounds_GPa": [67.8, 90.6], "universal_anisotropy_index": 1.7, "bulk_over_shear_modulus": 2.0, "young_moduli_along_x_y_z_GPa": [244, 117, 161], "linear_compressibilities_along_x_y_z_per_TPa": [1.99, 2.72, 1.65], "longitudinal_sound_speed_km_per_s": 6.56, "transverse_sound_speed_km_per_s": 3.59, "mean_sound_speed_km_per_s": 4.01, "debye_temperature_K": 517, "minimum_lattice_thermal_conductivity_W_per_m_K": 1.4}, "structure": {"cell": {"a": 9.463, "b": 6.16, "c": 5.681, "beta": 117.45}, "sites": [["Mg", "8f", 0.1642, 0.08, 0.0759], ["Ta", "4e", 0, 0.4109, 0.25], ["N", "4e", 0, 0.0994, 0.25], ["N", "8f", 0.156, 0.431, 0.0748]], "relaxed_in": "r²SCAN", "starting_structure": "a guess, made by putting other elements into another crystal's structure, and relaxing or resizing it with learned potentials"}, "ground_state": {"method": "r²SCAN", "program": "dft", "energy_above_hull_meV_per_atom": 0, "magnetic_order": "none"}, "run_times": {"this_property": ["r²SCAN relaxation in a fixed cell for the elastic constants, 8 runs (12 atoms, 5×5×5 k-mesh, 5 steps): 6 to 11 s each on 16 vCPUs (AMD EPYC), summing to 65 s."]}}